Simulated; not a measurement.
{"property": "segregation of a dopant, solute or vacancy to a planar fault", "host": "GaAs", "host_structure": "zinc-blende", "fault": "antiphase boundary on (1 1 0)", "guest": "a vacancy of As, at a charge of +1", "series": ["Guests on sites of As at the antiphase boundary on (1 1 0) in zinc-blende GaAs"], "definition": "A segregation energy is that of the cell with the guest at a site, less that with it at the reference, 9.1 Å from the fault's middle. A negative one means that the fault binds the guest. The two elements change places across the boundary, so that as built like atoms bond, as many of each. As the clean fault relaxed, its two sides moved 0.3 Å sideways from the ideal structure's. The cell has a uniform background of opposite charge, and no free carriers. The record is for this charge alone, which needn't be the stable one.", "method": "r²SCAN in VASP 6.6.1, with plane waves and PAW, in a fixed periodic cell of 216 sites, in which the faults lie 18 Å apart and the guest 11.3 Å from its images. The learned potential PET-MAD, which knows no charge, relaxed 15 starts, with the guest or its neighbours pushed off each site. r²SCAN relaxed every atom, from each ideal site and from a form off it, shaken and without symmetry. It took the PAW files As and Ga, and our own optimiser moved the atoms. Any Bader charges are critic2's, on VASP's grid, and any moments are within the PAW spheres. The plane waves had a cutoff of 350 eV, with Gaussian smearing of 0.01 eV, and energies are taken to zero width. The k-mesh was 2×2×1, shifted off Γ. Each final structure was run with and without spin, unless it had closed shells and a gap of over 0.4 eV, and the lower state kept. HSE06 and PBEsol repeated the main sites as single points on r²SCAN's structures, at 350 and 350 eV. The structures were scaled by 1.002 for PBEsol, which brings the pure host to that functional's own volume. HSE06 began from r²SCAN's spin, at the one k-point (¼, ¼, ¼) and with a coarser grid for the orbitals, and its energies add r²SCAN's change from those to its own mesh and grid. There is no spin–orbit coupling, and no vibration or temperature. Neighbours are listed out to 3.00 Å, or to 1.22 times the nearest one's distance if that is more. The clean fault's and the perfect crystal's values are from smaller cells, with their own meshes and cutoffs. VASP's warning BRMIX is harmless where it comes from starting a charged cell with neutral atoms' densities.", "known_errors": "No segregation energy has been checked against a measurement. Wider or longer cells moved ten guests' energies by 0.003 eV (3%) on average, and at most by 0.019. A search with about three times the starts, and harder shakes, changed one of 32 cases drawn at random by over 0.01 eV: an interstitial H, by 0.08. None of those guests had a lone pair. Any checks and tests that are quoted were made in another program, our DFT code, on like cells. On 33 cases in semiconductors, the two programs' segregation energies differed on average by 0.005 eV (2%) in r²SCAN and 0.004 (2%) in HSE06, and at most by 0.04 of 1.5 eV.", "doubts": ["Some of these results are doubtful; see the notes after them."], "segregation_energy_on_the_site_nearest_the_fault's_middle_eV": {"r2SCAN": -0.943, "HSE06": -0.978, "PBEsol": -0.75}, "agreement": "The methods agree on the sign. They span 0.228, or 26% of their mean size.", "sites": [{"height_ang": -1.05, "segregation_energy_eV": {"r2SCAN": -0.943, "HSE06": -0.978, "PBEsol": -0.75}, "r2SCAN": {"without_the_guest": {"neighbours_ang": "1 As at 2.452, 2 Ga at 2.480, 1 Ga at 2.487"}, "neighbours_ang": "1 As at 1.975, 2 Ga at 2.696, 1 Ga at 2.926", "gap_on_a_mesh_that_misses_the_band_edges_eV": 0.7}}, {"height_ang": -3.04, "segregation_energy_eV": {"r2SCAN": -0.2, "HSE06": -0.183, "PBEsol": -0.214}, "r2SCAN": {"without_the_guest": {"neighbours_ang": "1 Ga at 2.446, 2 Ga at 2.452, 1 Ga at 2.460"}, "neighbours_ang": "1 Ga at 1.860, 1 Ga at 1.965, 1 Ga at 2.769, 1 Ga at 2.783", "gap_on_a_mesh_that_misses_the_band_edges_eV": 0.66}}, {"height_ang": -5.02, "segregation_energy_eV": {"r2SCAN": -0.023}, "r2SCAN": {"without_the_guest": {"neighbours_ang": "2 Ga at 2.456, 2 Ga at 2.465"}, "neighbours_ang": "1 Ga at 1.970, 1 Ga at 2.069, 1 Ga at 2.856, 1 Ga at 2.880", "gap_on_a_mesh_that_misses_the_band_edges_eV": 0.7}}, {"height_ang": -7.05, "segregation_energy_eV": {"r2SCAN": -0.069}, "r2SCAN": {"without_the_guest": {"neighbours_ang": "4 Ga at 2.453"}, "neighbours_ang": "1 Ga at 1.978, 1 Ga at 2.001, 1 Ga at 2.821, 1 Ga at 2.827", "gap_on_a_mesh_that_misses_the_band_edges_eV": 0.79}}, {"height_ang": 9.05, "role": "the reference", "stands_at_eV": 0.0, "r2SCAN": {"without_the_guest": {"neighbours_ang": "2 Ga at 2.456, 2 Ga at 2.461"}, "neighbours_ang": "1 Ga at 1.992, 1 Ga at 2.057, 1 Ga at 2.857, 1 Ga at 2.872", "gap_on_a_mesh_that_misses_the_band_edges_eV": 0.75}}], "clean_fault_r2SCAN": {"energy_mJ_per_m2": 497, "expansion_along_the_normal_ang": 0.044, "volume_for_each_site_ang3": 22.86}, "perfect_crystal_r2SCAN": {"space_group": "F-43m (216)", "unstrained_cell_to_which_the_indices_refer": {"a_ang": 5.672, "b_ang": 5.672, "c_ang": 5.672, "alpha": 90.0, "beta": 90.0, "gamma": 90.0}, "bulk_modulus_at_fixed_shape_and_sites_GPa": 74, "unstrained_gap_on_its_own_denser_mesh_eV": 0.98}, "structures_r2SCAN": {"about": "The atoms are those nearest the guest, in Å from it, with z along the fault's normal.", "cell_ang": [[0.0, 11.344, 0.0], [-12.032, 0.0, 0.0], [0.0, 0.0, 36.183]], "at_a_height_of_-1.05_ang": ["As 0.002 0.908 1.754", "Ga -2.182 -1.568 0.193", "Ga 2.186 -1.568 0.194", "Ga 0.001 1.762 -2.336", "Ga -1.846 2.559 1.989", "Ga 1.850 2.558 1.989", "As -1.983 -2.698 -1.967", "As 1.986 -2.698 -1.967", "Ga 0.002 -0.170 3.968", "As 0.002 0.051 -4.019", "As -4.019 0.038 0.020", "As 4.021 0.037 0.020", "As -2.040 2.968 -1.973", "As 2.043 2.967 -1.973", "Ga -1.972 -2.984 2.140", "Ga 1.976 -2.985 2.140"], "at_the_reference": ["Ga 1.681 1.045 0.224", "Ga 0.227 -1.071 1.741", "Ga 0.004 -1.657 -2.327", "Ga -2.354 1.645 0.024", "As 1.910 2.648 -1.822", "As -1.822 -2.660 1.926", "As 3.947 -0.017 0.032", "As 1.990 2.781 1.994", "As 2.028 -2.779 1.985", "As 0.044 0.022 3.979", "As -2.016 2.838 -2.029", "As -2.049 -2.860 -1.988", "As 2.045 -2.872 -1.984", "As -1.991 2.863 2.053", "As -0.016 0.016 -4.055", "As -4.075 -0.036 0.007"]}, "notes_on_the_results": {"doubts": ["The two farthest sites differ by 0.069 eV, or 7% of the largest energy near the fault, so the reference is that uncertain."]}, "run_times": ["r²SCAN relaxation of the perfect crystal, in VASP (2 atoms): 119 s on 16 vCPUs (AMD EPYC).", "a search of a boundary's structures on the learned potential PET-MAD (36 atoms): 44 s on 16 vCPUs (AMD EPYC).", "r²SCAN relaxation of a fault, with single points of it and of the perfect crystal, in VASP (36 atoms): 2,932 s on 32 vCPUs (AMD EPYC).", "a search of a guest's sites and forms on the learned potential PET-MAD (216 atoms): 68 s on 16 vCPUs (Intel Xeon).", "r²SCAN runs of the wide cell without a guest, in VASP, 2 runs (216 atoms): 431 to 3,442 s each on 32 vCPUs (AMD EPYC, Intel Xeon).", "r²SCAN relaxation and single point of a guest at one site, in VASP, 10 runs (215 atoms): 2,345 to 8,713 s each on 32 vCPUs (AMD EPYC, Intel Xeon).", "HSE06 single points on r²SCAN's structures, in VASP, 3 runs (215 atoms): 3,239 to 4,334 s each on 32 vCPUs (AMD EPYC).", "PBEsol search for the perfect crystal's volume, in VASP (2 atoms): 22 s on 16 vCPUs (Intel Xeon).", "PBEsol single points on r²SCAN's structures, in VASP, 3 runs (215 atoms): 272 to 278 s each on 32 vCPUs (AMD EPYC)."]}